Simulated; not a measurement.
{"material": "perovskite BaTiO₃ with 3 Nd for Ba and 3 Al for Ti in 8 formula units, with its cations in a quasi-random order, stress-free", "wanted": "its energy against competing phases", "series": ["perovskite ATiO₃ with 3 Nd for A and 3 Al for Ti in 8 formula units, with its cations in a quasi-random order, stress-free: A changes", "perovskite BaTiO₃ with 3 M for Ba and 3 Al for Ti in 8 formula units, with its cations in a quasi-random order, stress-free: M changes", "perovskite BaTiO₃ with n times 1 Nd for Ba and 1 Al for Ti, with its cations in a quasi-random order, stress-free: the share changes"], "method": "Plane-wave PAW DFT in VASP 6.6.1 (a patched build, r10), at 0 K and without spin, in a neutral periodic cell, Ba₅Nd₃Ti₅Al₃O₂₄. It has a cutoff of 600 eV, mostly the GW potentials, a correction for Pulay stress, and 8 k-points, moved a quarter of a step off Γ. The 4f shell of Nd is held in the core. Its cations' order is the one in that cell whose pair correlations are nearest to a random alloy's. The learned potential PET-MAD searched for distortions from 34 shaken starts, and PBEsol relaxed its lowest minimum. As the cell repeats, its added Nd and Al atoms form endless sheets of sites under 4 Å apart. Each functional relaxed the atoms and the lattice itself, and went on downhill wherever a vibration at Γ was unstable, alone or with a strain, whose stiffness was taken from the learned potential. So only distortions with this cell's period were tried. Each other phase has its own search and relaxations, in a cell and on a k-mesh of its own. HSE06's energies are for the r²SCAN+rVV10 structures, as PBEsol's on a fine k-mesh plus the hybrid's change from it on a coarse one.", "definitions": "A formula unit is that of the undoped host, BaTiO₃, with its share of any added or missing atoms. Energies have no zero-point or thermal part, and no surfaces. A cell's framework is the bonds of the cations on Ti's sites, up to 1.3 times each one's mean length. The cell counts as its phase while it keeps most of the ideal framework's bonds, gains few others, and keeps roughly its shape, so it may be tilted, distorted, or rebuilt around a dopant. Coordinations are Hoppe's effective ones. Other compounds of these elements, which weren't tried, may lie lower.", "known_errors": ["These energies have no check against measurements for such oxides.", "In four cases, finer k-meshes moved these energies by up to 1.5 meV per formula unit (6% of that difference), and HSE06's by up to 4 meV (1% of that one).", "A doped cell is one arrangement, and not an average over them. So the arrangement, and the cell's shape, can decide the sign of a change, and of a trend with the share.", "The learned potential slightly favours polar forms. Of the first 135 cells that were searched again from another seed, two ended lower, by 1 and 4 meV per formula unit. "], "a_formula_unit_could_split_into": {"perovskite BaTiO₃": 0.625, "perovskite NdAlO₃": 0.375}, "its energy over the compounds into which it could split, in meV per formula unit": {"r²SCAN+rVV10": 231.9, "PBEsol": 206.4, "LDA": 201.1, "HSE06": 246.0, "methods_agree_on_the_sign": "yes"}, "each_phase_in_r²SCAN+rVV10": {"perovskite": {"space_group": "P1", "a_b_c_A": [3.906, 3.912, 3.891], "volume_per_formula_unit_A3": 59.46, "mean_bond_A_and_coordination": {"Ba": [2.799, 11.8], "Nd": [2.654, 11.1], "Ti": [1.956, 6.0], "Al": [1.946, 6.0]}, "framework's_bonds": {"ideal": 48, "lost": 0, "new": 0}, "largest_shift_from_an_ideal_site_A": 0.2, "HSE06_gap_eV": 3.29}, "perovskite BaTiO₃": {"space_group": "R3m", "a_b_c_A": [4.005, 4.005, 4.007], "volume_per_formula_unit_A3": 64.27, "mean_bond_A_and_coordination": {"Ba": [2.829, 11.9], "Ti": [1.952, 5.1]}, "framework's_bonds": {"ideal": 24, "lost": 0, "new": 0}, "largest_shift_from_an_ideal_site_A": 0.19, "HSE06_gap_eV": 3.87}, "perovskite NdAlO₃": {"space_group": "R-3c", "a_b_c_A": [3.747, 3.747, 3.746], "volume_per_formula_unit_A3": 52.6, "mean_bond_A_and_coordination": {"Nd": [2.577, 10.2], "Al": [1.89, 6.0]}, "framework's_bonds": {"ideal": 24, "lost": 0, "new": 0}, "largest_shift_from_an_ideal_site_A": 0.25, "HSE06_gap_eV": 5.61}}, "run_times": ["a search with the learned potential PET-MAD, 3 runs (20 to 40 atoms): 71 to 112 s each on 16 vCPUs (AMD EPYC, Intel Xeon).", "PBEsol relaxation in VASP, 2 runs (40 atoms): 384 to 735 s each on 32 vCPUs (AMD EPYC, Intel Xeon).", "PBEsol forces on displaced atoms in VASP, 13 runs (40 atoms): 1,234 to 2,670 s each on 32 vCPUs (AMD EPYC, Intel Xeon).", "r²SCAN+rVV10 relaxation in VASP, 2 runs (40 atoms): 1,221 to 1,515 s each on 32 vCPUs (AMD EPYC, Intel Xeon).", "PBEsol permittivity and Born charges by perturbation theory in VASP, 2 runs (40 atoms): 1,606 to 1,909 s each on 32 vCPUs (AMD EPYC).", "r²SCAN+rVV10 forces on displaced atoms in VASP, 7 runs (40 atoms): 1,034 to 1,601 s each on 32 vCPUs (AMD EPYC, Intel Xeon).", "r²SCAN+rVV10 relaxation under constant forces in VASP, 8 runs (40 atoms): 652 to 2,200 s each on 32 vCPUs (AMD EPYC, Intel Xeon).", "r²SCAN+rVV10 levels on a fine mesh in VASP (40 atoms): 942 s on 32 vCPUs (AMD EPYC).", "PBEsol relaxation under constant forces in VASP, 2 runs (40 atoms): 422 to 815 s each on 32 vCPUs (AMD EPYC, Intel Xeon).", "PBEsol levels on a fine mesh in VASP, 2 runs (40 atoms): 376 to 833 s each on 32 vCPUs (AMD EPYC, Intel Xeon).", "LDA relaxation in VASP (40 atoms): 523 s on 32 vCPUs (Intel Xeon).", "LDA forces on displaced atoms in VASP, 4 runs (40 atoms): 341 to 1,440 s each on 32 vCPUs (AMD EPYC, Intel Xeon).", "LDA permittivity and Born charges by perturbation theory in VASP (40 atoms): 2,529 s on 32 vCPUs (Intel Xeon).", "LDA relaxation under constant forces in VASP, 2 runs (40 atoms): 427 to 685 s each on 32 vCPUs (Intel Xeon).", "LDA levels on a fine mesh in VASP (40 atoms): 408 s on 32 vCPUs (AMD EPYC).", "HSE06 single point in VASP, 3 runs (20 to 40 atoms): 289 to 1,198 s each on 32 vCPUs (AMD EPYC).", "dielectric-dependent hybrid single point in VASP (40 atoms): 1,145 s on 32 vCPUs (Intel Xeon).", "PBEsol relaxation in VASP, 6 runs (20 atoms): 75 to 265 s each on 16 vCPUs (AMD EPYC, Intel Xeon).", "PBEsol forces on displaced atoms in VASP, 4 runs (20 atoms): 328 to 845 s each on 16 vCPUs (AMD EPYC).", "r²SCAN+rVV10 relaxation in VASP, 4 runs (20 atoms): 366 to 1,280 s each on 16 vCPUs (AMD EPYC).", "PBEsol permittivity and Born charges by perturbation theory in VASP, 2 runs (20 atoms): 369 to 1,120 s each on 16 vCPUs (AMD EPYC, Intel Xeon).", "r²SCAN+rVV10 forces on displaced atoms in VASP, 8 runs (20 atoms): 351 to 859 s each on 16 vCPUs (AMD EPYC).", "LDA relaxation in VASP, 3 runs (20 atoms): 174 to 432 s each on 16 vCPUs (AMD EPYC, Intel Xeon).", "LDA forces on displaced atoms in VASP, 4 runs (20 atoms): 147 to 547 s each on 16 vCPUs (AMD EPYC, Intel Xeon).", "PBEsol levels on a fine mesh in VASP, 2 runs (20 atoms): 79 to 291 s each on 16 vCPUs (AMD EPYC)."]}